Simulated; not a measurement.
{"property": "local vibrational modes of a defect", "host": "β-Si₃N₄", "formula": "Si3N4", "defect": "Hf on a site of Si paired with P on a site of Si", "symbol": "Hf_Si–P_Si", "charge": "-1", "space_group_of_the_host": "P6_3/m", "series": ["Local modes of P on a site of Si paired with another defect, in β-Si₃N₄", "Local modes of Hf_Si–P_Si in β-Si₃N₄, by charge", "Local modes of Hf_Si–P_Si(-1) across hosts"], "method": "Every value is calculated by DFT, and not measured, in the plane-wave PAW program VASP 6.6.1, and is in the meta-GGA r²SCAN unless it's under another method's name. The cell has 84 sites, on the lattice of r²SCAN in our DFT code, with one mean-value k-point, a cutoff of 500 eV and the PAW files Hf_sv_GW, N_GW_new, P_GW and Si. Its charge has a uniform background, and its forces no correction for that. Each run began with a rough one in PBEsol, from neutral atoms, whose mismatch in charge can set off a BRMIX warning there. The form and spin that it starts from were the lowest at this charge in HSE06, in a search of many sites, shapes and spins in our DFT code, on an earlier build, in which this charge is stable for some Fermi levels. That leaves out states whose carrier spreads into the host's bands. Such a search misses a lower form in about 4% of cases. r²SCAN relaxed that start, and moved the light atom (P#1) by ±0.02 Å along three axes. The other force constants began as the perfect supercell's in r²SCAN, with guessed springs for new bonds. Those that a local mode needs were then calculated, by further moves along it, until at least 95% of it lay along calculated moves. That analysis is by our own code. To compare methods, the screened hybrid HSE06 and the GGAs PBEsol and RPBE were each set to relax the defect in that cell, and to move it there along the highest of those modes, up to three (only the highest of a degenerate set), allowing for a small change in their shape. All keep that one lattice. Each method's own would change its values. There is no dispersion term, spin–orbit coupling, temperature or zero-point expansion of the lattice.", "lab_check": "For modes of heavier atoms, r²SCAN passed a check against 45 measured lines in semiconductors, with none in an oxide. It found no mode for one. Its harmonic values of the rest were 2.0% off on average and 9% at worst, and its changes between defects in one host were 8% off, with the right sign in 269 of the 270 that were over 3%. HSE06 was about 2% off, and PBEsol and RPBE 3 to 4% too low. Over both H and heavier atoms, 45 isotope shifts were 4.6% off. Most of the measured lines were read in abstracts, reviews and tables, and no mode in a gap of the host's bands was among them.", "known_error": "In 95 defects in oxides, nitrides and other crystals with wide gaps, a cell of about twice this size changed local modes by 0.5% on average and 2.6% at most, but for one that relaxed otherwise. A 2×2×2 k-mesh changed those of about 120 defects by 0.2% on average and 3% at most. Harder PAW files at 950 eV changed 115 defects' modes by 0.5% on average and 7% at most. Moving every atom changed three defects' by at most 0.2%. A mode near a band's edge can count as local in one cell and not in another, and one can be missed if it's weakly localised, above all in a gap, or if it lies mostly on a displaced neighbour. Under 1,000 cm⁻¹ HSE06's values, which come from its forces, are now and then rough. ", "definitions": "A local mode here lies outside the perfect crystal's phonon bands (over 1% above their top, or in a gap and 2.5% clear of them), and has at least 30% of its kinetic energy on the light atoms and their neighbours. The defect's other atoms may have modes of their own, which are given apart, and only where they were calculated and lie over 2% above the bands. The point group is that of the atoms within about 3 Å of the defect, to 0.05 Å. Modes that it makes degenerate are given as one, at their mean, since the cell's shape and its k-points can split them, and can lower the point group too. Wavenumbers are harmonic unless they're called anharmonic, and are for each element's commonest isotope. Whether a mode shows in infrared absorption or Raman scattering isn't calculated. A light atom's force constants and own wavenumbers are with every other atom held, along its three principal axes, and aren't lines of a spectrum. Its quartiles are those of the wavenumbers among which its kinetic energy along that axis is shared once all atoms move. Inside the host's bands these are rough, since they rest mostly on the perfect crystal's force constants, and are no sharp lines. A small v is a vacancy.", "notes": ["In the search r²SCAN preferred a somewhat different structure, so in r²SCAN this one may be metastable."], "structure_in_r²SCAN": {"shape": "One Hf lies 0.53 Å from a 4-fold site of Si, with 5 N at 2.00 to 2.31 Å. One P lies between the sites, with 3 N at 1.62 to 1.71 Å and 2 Si at 2.45 to 2.49 Å. A 4-fold site of Si is empty, 2.50 Å from the Hf and 1.05 Å from the P. Those two atoms are 3.24 Å apart.", "point_group": "C1, but within 0.15 Å of Cs", "atoms_Å": {"P#1": "0.000 0.000 0.000", "N#2": "-1.614 -0.140 -0.004", "N#3": "0.499 0.633 1.501", "N#4": "0.497 0.684 -1.484", "Si#5": "1.989 -0.238 -1.419", "Si#6": "2.009 -0.248 1.451", "Hf#7": "-2.895 1.448 0.001"}, "largest_force_left_eV/Å": 0.006}, "electrons_in_r²SCAN": {"net_spin_μB": 0, "least_gap_within_one_spin_at_the_k_point_eV": 3.02, "energies_of_other_net_spins_above_it_unrelaxed_eV": {"2 μB": 2.83}}, "top_of_the_host's_phonon_bands_in_r²SCAN": "1121 cm⁻¹, from the force constants of a perfect cell of 168 sites. Those lack the long-range field of the longest longitudinal optical waves, which may lie higher, or in a gap. Without that field a gap among the optical bands can also close, and a mode in it then isn't listed.", "local_modes": [{"r²SCAN_wavenumber_cm⁻¹": 782, "degeneracy": 1, "lies": "in the gap between the host's phonon bands, from 735 to 854 cm⁻¹", "motion": "It's mostly a motion of other atoms, with under a tenth of its kinetic energy on P#1.", "shares_of_its_kinetic_energy": {"N#3": 0.34, "N#4": 0.15, "Si#6": 0.07, "Si#5": 0.04, "P#1": 0.03}, "moves_for_a_longest_of_1": {"P#1": "-0.16 -0.12 -0.06", "N#2": "0.02 0.23 -0.03", "N#3": "0.75 -0.10 0.65", "N#4": "0.50 -0.08 -0.42", "Si#5": "-0.22 0.08 0.09", "Si#6": "-0.29 0.12 -0.08"}, "changes_of_bonds_with_those_moves": {"P#1–N#2": -0.21, "P#1–N#3": 0.91, "P#1–N#4": 0.52, "P#1–Si#5": -0.15, "P#1–Si#6": -0.14}, "isotopes_in_r²SCAN": [{"change": "¹⁵N in place of ¹⁴N at N#3", "wavenumber_cm⁻¹": 776, "shift_cm⁻¹": -6.7}], "by_method_cm⁻¹": {"r²SCAN": 782, "HSE06": 792, "PBEsol": 770, "RPBE": 774}, "methods'_range_as_%_of_their_mean": 2.9}], "light_atoms_in_r²SCAN": [{"atom": "P#1", "neighbours_Å": {"N#2": 1.62, "N#3": 1.704, "N#4": 1.708, "Si#5": 2.455, "Si#6": 2.49}, "principal_axes": [{"axis": "-1.00 -0.03 0.02", "force_constant_eV/Å²": 46.5, "own_wavenumber_cm⁻¹": 639, "quartiles_cm⁻¹": [370, 520, 780]}, {"axis": "0.02 0.00 1.00", "force_constant_eV/Å²": 32.8, "own_wavenumber_cm⁻¹": 537, "quartiles_cm⁻¹": [240, 420, 660]}, {"axis": "-0.03 1.00 0.00", "force_constant_eV/Å²": 20.7, "own_wavenumber_cm⁻¹": 426, "quartiles_cm⁻¹": [230, 340, 510]}]}], "bonds_by_method_Å": {"P#1–N#2": {"r²SCAN": 1.62, "HSE06": 1.621, "PBEsol": 1.626, "RPBE": 1.629}}, "host_crystal": {"primitive_cell_Å": ["0.0000 0.0000 -2.9061", "3.8027 -6.5865 0.0000", "-7.6055 0.0000 0.0000"], "supercell_matrices": {"84 sites": [[2, 1, 0], [2, -1, -1], [-2, 0, -1]]}}, "run_times": ["r²SCAN relaxation, force constants and local modes, in VASP, in the small cell (84 atoms): 2,565 s on 16 vCPUs (AMD EPYC).", "HSE06 relaxation and displacements, in VASP, in the small cell (84 atoms): 821 s on 16 vCPUs (AMD EPYC).", "PBEsol relaxation and displacements, in VASP, in the small cell (84 atoms): 296 s on 16 vCPUs (AMD EPYC).", "RPBE relaxation and displacements, in VASP, in the small cell (84 atoms): 196 s on 16 vCPUs (AMD EPYC).", "r²SCAN single point at another spin, in VASP, in the small cell (84 atoms): 100 s on 16 vCPUs (Intel Xeon)."]}